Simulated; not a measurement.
{"material": "F-43m CdSe(110) on R-3 BaSnF₆(01-12)", "family": "junctions of semiconductors and insulators", "design": {"substrate": "BaSnF6", "film": "CdSe F-43m", "fit": 1}, "method": "One abrupt interface between two stoichiometric slabs in vacuum, at 0 K, with the film strained to the substrate. Indices are on the axes of each space group's standard setting. Each crystal was relaxed beforehand in r²SCAN+rVV10 in VASP. The learned potential PET-MAD ranked its faces and endings, and with D3 chose the arrangement, and but for magnetic metals and some other magnets set the film's thinning and inner displacements and each slab's far face, which DFT holds as they are. r²SCAN+rVV10 in our DFT code (PAW, 480 eV, dipole correction) relaxed up to 6 Å on each side of the interface, and the same atoms of each slab alone, for up to three pairs of endings. The values are those of the pair with the highest work of separation less the cost of its two cuts, which is the potential's less what the bare slabs gain in DFT. Band edges are those of the unstrained bulk crystals in HSE06, plus any spin–orbit shift from r²SCAN in VASP, lined up by the atoms' potentials in each slab's middle, and followed to the interface along any field there.", "check_against_measurements": {"summary": "The valence offsets were compared with published measurements on 103 pairs, whatever face was measured, and the conduction offsets on 40, many of them derived from measured gaps. They were 0.91 and 0.93 eV off (root mean square). Half of the valence offsets were within 0.38 eV, but 19 missed by over 1 eV, and the worst by 3.9 eV. Sorted afterwards, those with a face that is said to be made neutral by a partly filled plane, or with a warning of a field, did no better than predicting no change, and those with a gap of over 6 eV were about 1.2 eV off. The work and the dipole are unchecked. About a fifth of the library was added after this comparison: most of its magnets, ordered alloys and semimetals, every crystal of over 24 atoms, and those with Pr, Nd or a noble gas.", "properties": {"valence offset": {"bar": "missed, with a mean error in a change of 0.92 eV, against a bar of 0.35 and 1.76 for predicting no change", "least_change_taken_as_resolved": "0.95 eV"}, "conduction offset": {"bar": "missed, with a mean error in a change of 0.70 eV, against a bar of 0.35 and 1.42 for predicting no change", "least_change_taken_as_resolved": "0.95 eV"}}}, "known_limit": "Our DFT code often warns that a k-mesh, which is shifted off Γ, lacks the crystal's symmetry. For 107 bulk crystals with that warning, the HSE06 gaps were within 0.1 eV of VASP's. Its effect on the slabs is untested.", "warnings": ["Nothing tests how far the two crystals would react in time, or whether this interface could be grown. Other faces, endings or oxygen contents can give very different values."], "substrate": {"formula": "BaSnF6", "space_group": "R-3", "lattice_lengths_A": [7.32, 7.32, 7.318], "face": "(01-12)", "cells_in_the_ending": 1, "outer_planes_before_relaxing": "F, F at 0.9 Å, F at 1.3 Å, BaSn at 1.8 Å", "on_the_relaxed_bare_face": "each element's outermost atom lies at a depth of 0.0 Å for F, 1.6 Å for Sn and 1.9 Å for Ba", "hse06_gap_eV": 7.75, "r2scan_rvv10_gap_without_spin_orbit_coupling_eV": 6.27, "spin_orbit_coupling_included": true, "bare_ionisation_energy_eV": 11.05, "bare_electron_affinity_eV": 3.3}, "film": {"formula": "CdSe", "space_group": "F-43m", "lattice_lengths_A": [6.111, 6.111, 6.111], "face": "(110)", "cells_in_the_ending": 1, "outer_planes_before_relaxing": "CdSe, CdSe at 2.2 Å", "on_the_relaxed_bare_face": "each element's outermost atom lies at a depth of 0.0 Å for Se and 0.7 Å for Cd", "note": "The lattice lengths are the unstrained crystal's, and the bare levels the strained film's.", "hse06_gap_eV": 1.39, "r2scan_rvv10_gap_without_spin_orbit_coupling_eV": 1.01, "spin_orbit_coupling_included": true, "bare_ionisation_energy_eV": 6.15, "bare_electron_affinity_eV": 4.76}, "fit": "4 cells of CdSe(110) on 3 of BaSnF₆(01-12), with [1-10] along [2-201], in 107.2 Å² and 232 atoms; the film is strained by +3.7% and −2.2% in the plane and −0.5% along its normal", "values": {"valence_offset_eV": 5.01, "conduction_offset_eV": -1.35, "work_of_separation_J_per_m2": 0.33, "shortest_distance_across_A": 2.37, "interface_dipole_eV": 0.12, "alignment": "straddling (type I), with the lower conduction edge in CdSe and the higher valence edge in CdSe"}, "standard_errors": {}, "definitions": {"valence_offset_eV": "The film's valence edge less the substrate's.", "conduction_offset_eV": "The film's conduction edge less the substrate's.", "work_of_separation_J_per_m2": "The energy to part the interface into two relaxed slabs, with the film still strained.", "shortest_distance_across_A": "The shortest distance between an atom of the substrate and one of the film.", "interface_dipole_eV": "How far joining raises the film's levels against the substrate's, from where a common vacuum level puts them."}, "search": ["the learned potential PET-MAD, with D3's dispersion, relaxed 32 placings, and has a work of separation of 0.38 J/m² for this one", "BaSnF₆ ends, before relaxing and in one cell of its face, in F, F at 0.9 Å, F at 1.3 Å, BaSn at 1.8 Å", "CdSe ends, before relaxing and in one cell of its face, in CdSe, CdSe at 2.2 Å"], "other_endings": [], "bonding": "shortest distance across 2.37 Å (Cd–F, the film's atom first); contacts within 1.17 times their covalent radii and 0.7 Å of both atoms' shortest: Se–Ba 1.9 per nm² at 3.38–3.51 Å", "structure": {"cell_A": [[4.88, 7.32, 0.0], [-9.759, 7.32, 0.0], [0.0, 0.0, 56.0]], "symbols": "F F F Ba Sn F F F F F F Ba Sn F F F F F F Ba Sn F F F F F F Ba Sn F F F F F F Ba Sn F F F F F F Ba Sn F F F F F F Ba Sn F F F F F F Ba Sn F F F F F F Ba Sn F F F F F F Ba Sn F F F F F F Ba Sn F F F F F F Ba Sn F F F F F F Ba Sn F F F F F F Ba Sn F F F F F F Ba Sn F F F F F F Ba Sn F F F F F F Ba Sn F F F F F F Ba Sn F F F Cd Se Cd Se Cd Se Cd Se Cd Se Cd Se Cd Se Cd Se Cd Se Cd Se Cd Se Cd Se Cd Se Cd Se Cd Se Cd Se Cd Se Cd Se Cd Se Cd Se Cd Se Cd Se Cd Se Cd Se Cd Se Cd Se Cd Se Cd Se Cd Se Cd Se Cd Se Cd Se Cd Se Cd Se Cd Se Cd Se Cd Se Cd Se Cd Se Cd Se Cd Se Cd Se Cd Se Cd Se", "substrate_atoms": 144, "positions_from_the_learned_potential_A": [[-6.45, 6.94, 6.71], [-4.65, 8.96, 7.7], [-4.2, 13.22, 7.97], [-3.04, 10.96, 8.65], [-5.53, 7.31, 8.35], [-2.17, 8.46, 9.02], [-6.56, 5.86, 9.34], [-0.69, 10.63, 9.91], [-4.8, 7.67, 10.18], [-3.94, 12.47, 10.88], [-3.34, 9.88, 11.21], [-2.43, 7.31, 11.63], [-0.02, 10.98, 11.75], [-1.6, 12.06, 12.23], [-0.95, 9.48, 12.6], [-4.95, 6.9, 13.08], [-4.2, 11.4, 13.54], [-3.32, 8.82, 14.02], [-7.58, 6.23, 14.38], [-1.83, 10.98, 14.89], [-4.27, 7.32, 14.89], [-0.97, 8.41, 15.41], [-5.22, 5.82, 15.77], [-4.34, 10.56, 16.25], [-3.59, 7.74, 16.71], [-2.71, 12.48, 17.19], [-2.09, 9.89, 17.55], [-1.22, 7.32, 18.06], [-3.66, 10.98, 18.06], [-5.24, 4.75, 18.58], [-4.61, 9.48, 18.93], [-8.61, 6.9, 19.42], [-2.98, 11.4, 19.88], [-2.13, 8.82, 20.43], [-6.34, 6.23, 20.78], [-0.6, 10.95, 21.27], [-3.08, 7.3, 21.23], [-4.62, 8.42, 21.81], [-3.96, 13.12, 22.11], [-3.04, 10.6, 22.74], [-2.4, 7.68, 23.06], [-6.33, 5.16, 23.97], [-0.81, 9.91, 24.01], [-4.93, 7.35, 24.36], [-2.45, 10.87, 24.62], [-3.96, 12.05, 24.97], [-3.18, 9.12, 25.2], [-1.75, 10.99, 26.46], [3.31, 6.94, 6.71], [0.23, 1.64, 7.7], [0.68, 5.9, 7.97], [1.84, 3.64, 8.65], [4.23, 7.31, 8.35], [-7.05, 8.46, 9.02], [3.2, 5.86, 9.34], [-5.56, 10.63, 9.91], [0.08, 0.35, 10.18], [0.94, 5.15, 10.88], [1.54, 2.56, 11.21], [-7.31, 7.31, 11.63], [-4.9, 10.98, 11.75], [-6.48, 12.06, 12.23], [-5.83, 9.48, 12.6], [-4.95, 14.22, 13.08], [0.68, 4.08, 13.54], [-8.2, 8.82, 14.02], [2.18, 6.23, 14.38], [-6.71, 10.98, 14.89], [-9.15, 7.32, 14.89], [-5.85, 8.41, 15.41], [-5.22, 13.14, 15.77], [0.54, 3.24, 16.25], [-8.47, 7.74, 16.71], [2.17, 5.16, 17.19], [-6.97, 9.89, 17.55], [-6.1, 7.32, 18.06], [1.22, 3.66, 18.06], [-5.24, 12.07, 18.58], [0.27, 2.16, 18.93], [1.15, 6.9, 19.42], [1.9, 4.08, 19.88], [-6.97, 8.82, 20.42], [3.44, 6.24, 20.7], [-5.48, 10.98, 21.2], [-7.93, 7.31, 21.22], [0.26, 1.05, 21.77], [0.88, 5.79, 22.05], [1.8, 3.2, 22.77], [-7.28, 7.68, 23.09], [-6.26, 12.44, 23.33], [-5.76, 9.94, 24.21], [4.82, 7.25, 24.29], [2.48, 3.86, 24.51], [0.97, 5.06, 24.77], [1.6, 2.43, 25.57], [3.26, 5.11, 25.9], [-1.57, 6.94, 6.71], [0.23, 8.96, 7.7], [-4.2, 5.9, 7.97], [-3.04, 3.64, 8.65], [-0.65, 7.31, 8.35], [2.71, 8.46, 9.02], [-1.68, 5.86, 9.34], [-0.69, 3.31, 9.91], [0.08, 7.67, 10.18], [-3.94, 5.15, 10.88], [-3.34, 2.56, 11.21], [2.45, 7.31, 11.63], [-0.02, 3.66, 11.75], [-1.6, 4.74, 12.23], [-0.95, 2.16, 12.6], [-0.07, 6.9, 13.08], [-4.2, 4.08, 13.54], [1.56, 8.82, 14.02], [-2.7, 6.23, 14.38], [-1.83, 3.66, 14.89], [0.61, 7.32, 14.89], [-0.97, 1.09, 15.41], [-0.34, 5.82, 15.77], [0.54, 10.56, 16.25], [1.29, 7.74, 16.71], [-2.71, 5.16, 17.19], [-2.09, 2.57, 17.55], [3.66, 7.32, 18.06], [-3.66, 3.66, 18.06], [-0.36, 4.75, 18.58], [0.27, 9.48, 18.93], [-3.73, 6.9, 19.42], [-2.98, 4.08, 19.88], [2.78, 8.83, 20.42], [-1.5, 6.23, 20.77], [-0.61, 3.66, 21.26], [1.85, 7.29, 21.21], [0.3, 8.4, 21.76], [-4.07, 5.85, 22.14], [-3.14, 3.33, 22.74], [2.53, 7.61, 23.04], [-1.45, 5.12, 23.57], [-0.79, 2.5, 23.85], [-0.07, 7.36, 24.29], [-2.32, 3.6, 24.54], [-3.65, 4.97, 25.2], [1.75, 9.19, 25.02], [-1.29, 3.93, 26.15], [-3.05, 5.31, 48.58], [-0.84, 6.49, 49.29], [0.27, 5.64, 47.08], [0.29, 2.95, 46.93], [-3.38, 5.62, 44.78], [-0.92, 6.6, 44.86], [0.26, 5.65, 42.68], [0.27, 2.98, 42.68], [-3.4, 5.65, 40.54], [-0.95, 6.64, 40.53], [0.26, 5.65, 38.39], [0.27, 2.98, 38.38], [-3.4, 5.65, 36.24], [-0.95, 6.64, 36.24], [0.26, 5.65, 34.09], [0.27, 2.98, 34.09], [-3.39, 5.61, 31.93], [-0.91, 6.62, 31.9], [0.28, 5.83, 29.59], [0.26, 3.09, 29.71], [-2.95, 5.21, 27.92], [-1.02, 6.87, 27.54], [-7.93, 8.97, 48.58], [-5.72, 10.15, 49.29], [-4.61, 9.3, 47.08], [-4.59, 6.61, 46.93], [-8.26, 9.28, 44.78], [-5.8, 10.26, 44.86], [-4.62, 9.31, 42.68], [-4.6, 6.64, 42.68], [-8.28, 9.31, 40.54], [-5.82, 10.3, 40.53], [-4.62, 9.31, 38.39], [-4.6, 6.64, 38.38], [-8.28, 9.31, 36.24], [-5.82, 10.3, 36.24], [-4.62, 9.31, 34.09], [-4.6, 6.64, 34.09], [-8.37, 9.36, 31.87], [-5.9, 10.28, 32.01], [-4.66, 9.15, 29.95], [-4.54, 6.51, 29.76], [-7.94, 9.22, 27.98], [-5.47, 9.9, 27.62], [-0.61, 8.97, 48.58], [-3.28, 2.83, 49.29], [-2.17, 1.98, 47.08], [2.73, 6.61, 46.93], [-0.94, 9.28, 44.78], [-3.36, 2.94, 44.86], [-2.18, 1.99, 42.68], [2.71, 6.64, 42.68], [-0.96, 9.31, 40.54], [-3.38, 2.98, 40.53], [-2.18, 1.99, 38.39], [2.71, 6.64, 38.38], [-0.96, 9.31, 36.24], [-3.38, 2.98, 36.24], [-2.18, 1.99, 34.09], [2.71, 6.64, 34.09], [-0.89, 9.29, 31.97], [-3.32, 2.93, 31.94], [-2.11, 1.87, 29.76], [2.84, 6.5, 29.68], [-1.15, 9.43, 28.15], [-3.56, 2.75, 27.85], [-5.49, 12.63, 48.58], [-8.16, 6.49, 49.29], [-7.05, 5.64, 47.08], [-2.15, 10.27, 46.93], [-5.82, 12.94, 44.78], [-8.24, 6.6, 44.86], [-7.06, 5.65, 42.68], [-2.17, 10.3, 42.68], [-5.84, 12.97, 40.54], [-8.26, 6.64, 40.53], [-7.06, 5.65, 38.39], [-2.17, 10.3, 38.38], [-5.84, 12.97, 36.24], [-8.26, 6.64, 36.24], [-7.06, 5.65, 34.09], [-2.17, 10.3, 34.09], [-5.83, 12.96, 31.93], [-8.27, 6.69, 31.93], [-7.07, 5.81, 29.69], [-2.38, 10.48, 30.15], [-5.37, 12.46, 27.96], [-8.16, 6.66, 27.43]], "relaxed_positions_A": [[-6.45, 6.94, 6.71], [-4.65, 8.96, 7.7], [-4.2, 13.22, 7.97], [-3.04, 10.96, 8.65], [-5.53, 7.31, 8.35], [-2.17, 8.46, 9.02], [-6.56, 5.86, 9.34], [-0.69, 10.63, 9.91], [-4.8, 7.67, 10.18], [-3.94, 12.47, 10.88], [-3.34, 9.88, 11.21], [-2.43, 7.31, 11.63], [-0.02, 10.98, 11.75], [-1.6, 12.06, 12.23], [-0.95, 9.48, 12.6], [-4.95, 6.9, 13.08], [-4.2, 11.4, 13.54], [-3.32, 8.82, 14.02], [-7.58, 6.23, 14.38], [-1.83, 10.98, 14.89], [-4.27, 7.32, 14.89], [-0.97, 8.41, 15.41], [-5.22, 5.82, 15.77], [-4.34, 10.56, 16.25], [-3.59, 7.74, 16.71], [-2.71, 12.48, 17.19], [-2.09, 9.89, 17.55], [-1.22, 7.32, 18.06], [-3.66, 10.98, 18.06], [-5.24, 4.75, 18.58], [-4.61, 9.48, 18.93], [-8.61, 6.9, 19.42], [-2.98, 11.4, 19.88], [-2.13, 8.82, 20.42], [-6.35, 6.23, 20.75], [-0.6, 10.96, 21.31], [-3.08, 7.3, 21.23], [-4.63, 8.4, 21.79], [-3.96, 13.12, 22.09], [-3.06, 10.57, 22.7], [-2.4, 7.67, 23.06], [-6.33, 5.12, 23.84], [-0.83, 9.88, 23.96], [-4.95, 7.33, 24.37], [-2.45, 10.87, 24.57], [-3.96, 12.07, 24.88], [-3.2, 9.14, 25.16], [-1.73, 11.04, 26.38], [3.31, 6.94, 6.71], [0.23, 1.64, 7.7], [0.68, 5.9, 7.97], [1.84, 3.64, 8.65], [4.23, 7.31, 8.35], [-7.05, 8.46, 9.02], [3.2, 5.86, 9.34], [-5.56, 10.63, 9.91], [0.08, 0.35, 10.18], [0.94, 5.15, 10.88], [1.54, 2.56, 11.21], [-7.31, 7.31, 11.63], [-4.9, 10.98, 11.75], [-6.48, 12.06, 12.23], [-5.83, 9.48, 12.6], [-4.95, 14.22, 13.08], [0.68, 4.08, 13.54], [-8.2, 8.82, 14.02], [2.18, 6.23, 14.38], [-6.71, 10.98, 14.89], [-9.15, 7.32, 14.89], [-5.85, 8.41, 15.41], [-5.22, 13.14, 15.77], [0.54, 3.24, 16.25], [-8.47, 7.74, 16.71], [2.17, 5.16, 17.19], [-6.97, 9.89, 17.55], [-6.1, 7.32, 18.06], [1.22, 3.66, 18.06], [-5.24, 12.07, 18.58], [0.27, 2.16, 18.93], [1.15, 6.9, 19.42], [1.9, 4.08, 19.88], [-6.97, 8.81, 20.39], [3.43, 6.24, 20.66], [-5.47, 10.97, 21.24], [-7.92, 7.31, 21.22], [0.27, 1.05, 21.75], [0.88, 5.8, 22.02], [1.82, 3.21, 22.73], [-7.27, 7.68, 23.08], [-6.28, 12.46, 23.28], [-5.74, 9.96, 24.11], [4.81, 7.26, 24.32], [2.51, 3.87, 24.48], [0.95, 5.01, 24.71], [1.62, 2.4, 25.48], [3.26, 5.18, 25.81], [-1.57, 6.94, 6.71], [0.23, 8.96, 7.7], [-4.2, 5.9, 7.97], [-3.04, 3.64, 8.65], [-0.65, 7.31, 8.35], [2.71, 8.46, 9.02], [-1.68, 5.86, 9.34], [-0.69, 3.31, 9.91], [0.08, 7.67, 10.18], [-3.94, 5.15, 10.88], [-3.34, 2.56, 11.21], [2.45, 7.31, 11.63], [-0.02, 3.66, 11.75], [-1.6, 4.74, 12.23], [-0.95, 2.16, 12.6], [-0.07, 6.9, 13.08], [-4.2, 4.08, 13.54], [1.56, 8.82, 14.02], [-2.7, 6.23, 14.38], [-1.83, 3.66, 14.89], [0.61, 7.32, 14.89], [-0.97, 1.09, 15.41], [-0.34, 5.82, 15.77], [0.54, 10.56, 16.25], [1.29, 7.74, 16.71], [-2.71, 5.16, 17.19], [-2.09, 2.57, 17.55], [3.66, 7.32, 18.06], [-3.66, 3.66, 18.06], [-0.36, 4.75, 18.58], [0.27, 9.48, 18.93], [-3.73, 6.9, 19.42], [-2.98, 4.08, 19.88], [2.78, 8.82, 20.39], [-1.5, 6.23, 20.74], [-0.6, 3.65, 21.3], [1.85, 7.29, 21.21], [0.3, 8.4, 21.74], [-4.07, 5.84, 22.12], [-3.14, 3.32, 22.71], [2.53, 7.61, 23.03], [-1.45, 5.11, 23.53], [-0.81, 2.51, 23.79], [-0.07, 7.33, 24.29], [-2.34, 3.6, 24.52], [-3.67, 4.98, 25.09], [1.75, 9.17, 24.98], [-1.26, 3.93, 26.09], [-3.1, 5.38, 48.52], [-0.9, 6.57, 49.24], [0.22, 5.71, 47.02], [0.23, 3.03, 46.88], [-3.43, 5.69, 44.73], [-0.97, 6.68, 44.8], [0.21, 5.72, 42.63], [0.22, 3.05, 42.63], [-3.45, 5.72, 40.48], [-1.0, 6.71, 40.48], [0.21, 5.72, 38.33], [0.22, 3.05, 38.33], [-3.45, 5.72, 36.18], [-1.0, 6.71, 36.18], [0.21, 5.72, 34.03], [0.22, 3.05, 34.03], [-3.42, 5.67, 31.93], [-0.95, 6.68, 31.82], [0.24, 5.84, 29.55], [0.21, 3.13, 29.67], [-3.06, 5.32, 28.0], [-1.07, 6.89, 27.48], [-7.98, 9.04, 48.52], [-5.78, 10.23, 49.24], [-4.66, 9.37, 47.02], [-4.65, 6.69, 46.88], [-8.31, 9.35, 44.73], [-5.85, 10.34, 44.8], [-4.67, 9.38, 42.63], [-4.66, 6.71, 42.63], [-8.33, 9.38, 40.48], [-5.88, 10.37, 40.48], [-4.67, 9.38, 38.33], [-4.66, 6.71, 38.33], [-8.33, 9.38, 36.18], [-5.88, 10.37, 36.18], [-4.67, 9.38, 34.03], [-4.66, 6.71, 34.03], [-8.4, 9.41, 31.85], [-5.94, 10.36, 31.93], [-4.7, 9.25, 29.88], [-4.62, 6.61, 29.75], [-8.01, 9.26, 27.95], [-5.55, 9.98, 27.52], [-0.66, 9.04, 48.52], [-3.34, 2.91, 49.24], [-2.22, 2.05, 47.02], [2.67, 6.69, 46.88], [-0.99, 9.35, 44.73], [-3.41, 3.02, 44.8], [-2.23, 2.06, 42.63], [2.66, 6.71, 42.63], [-1.01, 9.38, 40.48], [-3.44, 3.05, 40.48], [-2.23, 2.06, 38.33], [2.66, 6.71, 38.33], [-1.01, 9.38, 36.18], [-3.44, 3.05, 36.18], [-2.23, 2.06, 34.03], [2.66, 6.71, 34.03], [-0.94, 9.34, 31.95], [-3.37, 2.99, 31.87], [-2.17, 1.93, 29.71], [2.78, 6.57, 29.62], [-1.12, 9.45, 28.1], [-3.56, 2.85, 27.74], [-5.54, 12.7, 48.52], [-8.22, 6.57, 49.24], [-7.1, 5.71, 47.02], [-2.21, 10.35, 46.88], [-5.87, 13.01, 44.73], [-8.29, 6.68, 44.8], [-7.11, 5.72, 42.63], [-2.22, 10.37, 42.63], [-5.89, 13.04, 40.48], [-8.32, 6.71, 40.48], [-7.11, 5.72, 38.33], [-2.22, 10.37, 38.33], [-5.89, 13.04, 36.18], [-8.32, 6.71, 36.18], [-7.11, 5.72, 34.03], [-2.22, 10.37, 34.03], [-5.89, 13.03, 31.89], [-8.33, 6.75, 31.87], [-7.13, 5.84, 29.66], [-2.39, 10.52, 30.05], [-5.42, 12.53, 27.92], [-8.19, 6.71, 27.37]], "largest_force_eV_per_A": 0.056}, "run_times": ["structure search with the learned potential PET-MAD and D3 (232 atoms): 635 s on 16 vCPUs (AMD EPYC).", "r²SCAN+rVV10 potentials and edges of a bulk crystal in our DFT code, 2 runs (2 to 8 atoms): 6 s each on 16 vCPUs (AMD EPYC, Intel Xeon).", "HSE06 band edges of a bulk crystal in our DFT code, 2 runs (2 to 8 atoms): 8 to 11 s each on 16 vCPUs (AMD EPYC, Intel Xeon).", "r²SCAN+rVV10 relaxation of a slab in our DFT code, 3 runs (88 to 232 atoms): 108 to 2,791 s each on 16 vCPUs (Intel Xeon).", "r²SCAN+rVV10 single point of a slab in our DFT code (232 atoms): 300 s on 60 vCPUs (Intel Xeon).", "r²SCAN+rVV10 single point of a slab in our DFT code, 2 runs (88 to 144 atoms): 136 to 160 s each on 16 vCPUs (Intel Xeon)."]}